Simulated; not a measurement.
{"property": "segregation of a dopant, solute or vacancy to a planar fault", "host": "Si", "host_structure": "hexagonal-diamond", "fault": "I3 (T2) stacking fault on (0 0 0 1)", "guest": "As on a site of Si, at a charge of +1", "series": ["Guests on sites of Si at the I3 (T2) stacking fault on (0 0 0 1) in hexagonal-diamond Si"], "definition": "A segregation energy is that of the cell with the guest at a site, less that with it at the reference, 14.6 Å from the fault's middle. A negative one means that the fault binds the guest. The cell has a uniform background of opposite charge, and no free carriers. The record is for this charge alone, which needn't be the stable one.", "method": "r²SCAN in VASP 6.6.1, with plane waves and PAW, in a fixed periodic cell of 240 sites, in which the faults lie 32 Å apart and the guest 13.3 Å from its images. The learned potential PET-MAD, which knows no charge, relaxed 24 starts, with the guest or its neighbours pushed off each site. r²SCAN relaxed every atom, from each ideal site, shaken and without symmetry. It took the PAW files Si and As, and our own optimiser moved the atoms. Any Bader charges are critic2's, on VASP's grid, and any moments are within the PAW spheres. The plane waves had a cutoff of 350 eV, with Gaussian smearing of 0.01 eV, and energies are taken to zero width. The k-mesh was 2×2×1, shifted off Γ. Each final structure was run with and without spin, unless it had closed shells and a gap of over 0.4 eV, and the lower state kept. HSE06 and PBEsol repeated the main sites as single points on r²SCAN's structures, at 350 and 350 eV. The structures were scaled by 0.999 for PBEsol, which brings the pure host to that functional's own volume. HSE06 began from r²SCAN's spin, at the one k-point (¼, ¼, ¼) and with a coarser grid for the orbitals, and its energies add r²SCAN's change from those to its own mesh and grid. There is no spin–orbit coupling, and no vibration or temperature. Neighbours are listed out to 2.87 Å, or to 1.22 times the nearest one's distance if that is more. The clean fault's and the perfect crystal's values are from smaller cells, with their own meshes and cutoffs. VASP's warning BRMIX is harmless where it comes from starting a charged cell with neutral atoms' densities.", "known_errors": "No segregation energy has been checked against a measurement. Wider or longer cells moved ten guests' energies by 0.003 eV (3%) on average, and at most by 0.019. A search with about three times the starts, and harder shakes, changed one of 32 cases drawn at random by over 0.01 eV: an interstitial H, by 0.08. None of those guests had a lone pair. Any checks and tests that are quoted were made in another program, our DFT code, on like cells. On 33 cases in semiconductors, the two programs' segregation energies differed on average by 0.005 eV (2%) in r²SCAN and 0.004 (2%) in HSE06, and at most by 0.04 of 1.5 eV.", "segregation_energy_on_the_site_nearest_the_fault's_middle_eV": {"r2SCAN": -0.021, "HSE06": -0.021, "PBEsol": -0.023}, "agreement": "The methods agree on the sign. They span 0.002, or 9% of their mean size.", "sites": [{"height_ang": -1.19, "segregation_energy_eV": {"r2SCAN": -0.021, "HSE06": -0.021, "PBEsol": -0.023}, "r2SCAN": {"without_the_guest": {"stacking": "hexagonal", "neighbours_ang": "3 Si at 2.349, 1 Si at 2.372"}, "neighbours_ang": "3 Si at 2.415, 1 Si at 2.439", "move_off_the_site_ang": 0.0, "bader_charge_e": -1.1, "gap_on_a_mesh_that_misses_the_band_edges_eV": 0.72}}, {"height_ang": -1.98, "segregation_energy_eV": {"r2SCAN": 0.011, "HSE06": 0.007, "PBEsol": 0.01}, "r2SCAN": {"without_the_guest": {"stacking": "cubic", "neighbours_ang": "4 Si at 2.350"}, "neighbours_ang": "4 Si at 2.414", "move_off_the_site_ang": 0.01, "bader_charge_e": -1.1, "gap_on_a_mesh_that_misses_the_band_edges_eV": 0.69}}, {"height_ang": -4.33, "segregation_energy_eV": {"r2SCAN": 0.01}, "r2SCAN": {"without_the_guest": {"stacking": "cubic", "neighbours_ang": "4 Si at 2.350"}, "neighbours_ang": "4 Si at 2.414", "move_off_the_site_ang": 0.01, "bader_charge_e": -1.1, "gap_on_a_mesh_that_misses_the_band_edges_eV": 0.71}}, {"height_ang": -5.13, "segregation_energy_eV": {"r2SCAN": -0.016}, "r2SCAN": {"without_the_guest": {"stacking": "hexagonal", "neighbours_ang": "3 Si at 2.349, 1 Si at 2.371"}, "neighbours_ang": "3 Si at 2.416, 1 Si at 2.438", "move_off_the_site_ang": 0.0, "bader_charge_e": -1.1, "gap_on_a_mesh_that_misses_the_band_edges_eV": 0.75}}, {"height_ang": -13.83, "segregation_energy_eV": {"r2SCAN": 0.0}, "r2SCAN": {"without_the_guest": {"stacking": "hexagonal", "neighbours_ang": "3 Si at 2.351, 1 Si at 2.369"}, "neighbours_ang": "3 Si at 2.416, 1 Si at 2.435", "move_off_the_site_ang": 0.01, "bader_charge_e": -1.1, "gap_on_a_mesh_that_misses_the_band_edges_eV": 0.81}}, {"height_ang": 14.63, "role": "the reference", "stands_at_eV": 0.0, "r2SCAN": {"without_the_guest": {"stacking": "hexagonal", "neighbours_ang": "3 Si at 2.351, 1 Si at 2.369"}, "neighbours_ang": "3 Si at 2.415, 1 Si at 2.435", "move_off_the_site_ang": 0.01, "bader_charge_e": -1.1, "gap_on_a_mesh_that_misses_the_band_edges_eV": 0.82}}], "clean_fault_r2SCAN": {"energy_mJ_per_m2": -84.4, "expansion_along_the_normal_ang": -0.052, "volume_for_each_site_ang3": 20.08}, "perfect_crystal_r2SCAN": {"space_group": "P6_3/mmc (194)", "unstrained_cell_to_which_the_indices_refer": {"a_ang": 3.829, "b_ang": 3.829, "c_ang": 6.337, "alpha": 90.0, "beta": 90.0, "gamma": 120.0}, "bulk_modulus_at_fixed_shape_and_sites_GPa": 97, "unstrained_gap_on_its_own_denser_mesh_eV": 0.62}, "structures_r2SCAN": {"about": "The atoms are those nearest the guest, in Å from it, with z along the fault's normal.", "cell_ang": [[11.487, -6.632, 0.0], [0.0, 13.264, 0.0], [0.0, 0.0, 31.632]], "at_a_height_of_-1.19_ang": ["As 0.000 0.000 0.000", "Si -1.968 -1.134 -0.818", "Si -0.001 2.273 -0.818", "Si 1.968 -1.136 -0.819", "Si -0.001 0.001 2.439", "Si 1.907 -3.332 0.012", "Si 1.932 3.319 0.011", "Si 3.840 0.015 0.011", "Si -1.908 -3.332 0.012", "Si -3.841 0.015 0.011", "Si -1.934 3.320 0.011", "Si -0.001 2.203 -3.168", "Si 1.907 -1.101 -3.168", "Si -1.909 -1.101 -3.168", "Si 1.932 -1.114 3.168", "Si -1.934 -1.115 3.169", "Si 0.000 2.233 3.169"], "at_the_reference": ["As 0.000 0.000 0.000", "Si -1.965 -1.135 -0.825", "Si 1.966 -1.135 -0.825", "Si 0.000 2.270 -0.825", "Si 0.000 -0.001 2.435", "Si 1.933 3.318 0.007", "Si 3.840 0.014 0.007", "Si 1.907 -3.334 0.007", "Si -1.934 3.318 0.007", "Si -1.907 -3.334 0.007", "Si -3.841 0.015 0.007", "Si -1.934 -1.116 3.166", "Si 1.934 -1.117 3.165", "Si 0.000 2.233 3.166", "Si -1.915 -1.106 -3.193", "Si 1.915 -1.106 -3.193", "Si 0.000 2.211 -3.193", "Si 0.000 0.000 -3.981"]}, "run_times": ["r²SCAN relaxation of the perfect crystal, in VASP (4 atoms): 144 s on 16 vCPUs (AMD EPYC).", "r²SCAN relaxation of a fault, with single points of it and of the perfect crystal, in VASP (20 atoms): 182 s on 32 vCPUs (AMD EPYC).", "a search of a guest's sites and forms on the learned potential PET-MAD (240 atoms): 129 s on 16 vCPUs (AMD EPYC).", "r²SCAN runs of the wide cell without a guest, in VASP, 2 runs (240 atoms): 626 to 2,358 s each on 32 vCPUs (AMD EPYC).", "r²SCAN relaxation and single point of a guest at one site, in VASP, 6 runs (240 atoms): 1,059 to 2,855 s each on 32 vCPUs (AMD EPYC).", "HSE06 single points on r²SCAN's structures, in VASP, 3 runs (240 atoms): 1,990 to 2,193 s each on 32 vCPUs (AMD EPYC, Intel Xeon).", "PBEsol search for the perfect crystal's volume, in VASP (4 atoms): 27 s on 16 vCPUs (AMD EPYC).", "PBEsol single points on r²SCAN's structures, in VASP, 3 runs (240 atoms): 377 to 1,072 s each on 32 vCPUs (AMD EPYC)."]}